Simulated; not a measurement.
{"material": "P6₃/mcm Ti₅Si₃(10-11) on R-3m CuRhO₂(10-14)", "family": "metals on semiconductors and insulators", "design": {"substrate": "CuRhO2", "film": "Ti5Si3", "fit": 1}, "method": "One abrupt interface between two stoichiometric slabs in vacuum, at 0 K, with the film strained to the substrate. Indices are on the axes of each space group's standard setting. Each crystal was relaxed beforehand in r²SCAN+rVV10 in VASP. The learned potential PET-MAD ranked its faces and endings, and with D3 chose the arrangement, and but for magnetic metals and some other magnets set the film's thinning and inner displacements and each slab's far face, which DFT holds as they are. r²SCAN+rVV10 in our DFT code (PAW, 480 eV, dipole correction) relaxed up to 6 Å on each side of the interface, and the same atoms of each slab alone, for up to three pairs of endings. The values are those of the pair with the highest work of separation less the cost of its two cuts, which is the potential's less what the bare slabs gain in DFT. That pair's bare substrate is then looked up in a table, made once beforehand, of the slabs that this library's calculations relaxed for the same cut of that face. The lowest in the same cell and on the same k-mesh is taken, unless one on another mesh, or in a smaller cell that tiles this one, is clearly lower. Any with more paired anions is passed over. The table's slab is run as it stands, in this cell and on this k-mesh, and here it's 0.37 J/m² lower than the search's own. So the work of separation, the substrate's bare levels and the dipole are that slab's. The bare film is the search's own, and may not be its lowest. The field that carries the joined cell's band edges to the interface is still fitted with the search's own slab. Band edges are those of the unstrained bulk crystals in HSE06, plus any spin–orbit shift, lined up by the atoms' potentials in each slab's middle, and followed to the interface along any field there. The spin–orbit shifts of CuRhO₂ are from r²SCAN in VASP.", "check_against_measurements": {"summary": "The barriers were compared with published measurements on 249 pairs, whatever face was measured and with a pair's two barriers related by its measured gap, and were 0.45 eV off for electrons and 0.53 for holes (root mean square), with the largest misses on wide gaps. Their differences between two substrates under one metal beat predicting none, though for electrons only narrowly without the gaps of over 5 eV, but those between two metals on one substrate didn't: they were 0.44 eV off against 0.38, though 70% of those measured at 0.2 eV or more had the right sign. The works were compared with those of 62 pairs, mostly from liquid drops on ceramics or glass and then raised by 28% (the median by which the solid metals' calculated surface energies exceed their liquids' measured surface tensions), and were 0.76 J/m² too high on average, most of all on nitrides, SiC and diamond, and their differences were worse than predicting none (1.04 against 0.54 J/m²). The dipole is unchecked. Where two metals' barriers were calculated to differ by 0.65 eV or more, the measured difference was typically a third of that, so a ranking of metals is the calculation's, and may not hold in real contacts. The 25 electron barriers that were calculated at 0.6 eV or less, with 1.5 eV or more for holes, were 0.5 eV too low on average. About a fifth of the library was added after this comparison: most of its magnets, ordered alloys and semimetals, every crystal of over 24 atoms, and those with Pr, Nd or a noble gas. Eleven electron barriers with those metals, seven of them Cr's, were then 0.77 eV off, or 0.43 without Cr on BN, which was 2.2 eV too low. Three more were stopped unfinished.", "properties": {"electron barrier": {"bar": "missed, with an error in a change of substrate of 0.63 eV, against a bar of 0.40 and 1.31 for predicting no change", "least_change_taken_as_resolved": "0.65 eV"}, "hole barrier": {"bar": "missed, with an error in a change of substrate of 0.80 eV, against a bar of 0.40 and 1.71 for predicting no change", "least_change_taken_as_resolved": "0.8 eV"}}, "failed": {"a barrier's change between two metals on one substrate": "an error of 0.44 eV, against a bar of 0.40 and 0.38 for predicting no change", "work of separation": "an error in a change of 1.04 J/m², against a bar of 0.45 and 0.54 for predicting no change"}}, "known_limit": "Against measurements of liquid metals on crystals with a gap, this method's works of separation did worse than predicting no change. They are those of ideal, clean faces, and can be many times the measured ones, above all on diamond, SiC and nitrides. Our DFT code often warns that a k-mesh, which is shifted off Γ, lacks the crystal's symmetry. For 107 bulk crystals with that warning, the HSE06 gaps were within 0.1 eV of VASP's. Its effect on the slabs is untested.", "warnings": ["Nothing tests how far the two crystals would react in time, or whether this interface could be grown. Other faces, endings or oxygen contents can give very different values."], "caution": "Some of these results are doubtful; see the notes after them.", "substrate": {"formula": "CuRhO2", "space_group": "R-3m", "lattice_lengths_A": [3.072, 3.072, 17.074], "face": "(10-14)", "cells_in_the_ending": 1, "outer_planes_before_relaxing": "O, CuRh at 1.3 Å, O at 2.3 Å, O at 2.6 Å", "on_the_relaxed_bare_face": "each element's outermost atom lies at a depth of 0.0 Å for O, 0.8 Å for Cu and 1.0 Å for Rh", "hse06_gap_eV": 2.27, "r2scan_rvv10_gap_without_spin_orbit_coupling_eV": 1.0, "spin_orbit_coupling_included": true, "bare_ionisation_energy_eV": 6.86, "bare_electron_affinity_eV": 4.59}, "film": {"formula": "Ti5Si3", "space_group": "P6_3/mcm", "lattice_lengths_A": [7.44, 7.44, 5.104], "face": "(10-11)", "cells_in_the_ending": 1, "outer_planes_before_relaxing": "Ti₂, TiSi at 0.6 Å, TiSi at 1.0 Å, TiSi at 1.4 Å", "on_the_relaxed_bare_face": "each element's outermost atom lies at a depth of 0.0 Å for Ti and 0.4 Å for Si", "note": "The lattice lengths are the unstrained crystal's, and the bare levels the strained film's.", "bare_work_function_eV": 3.57}, "fit": "1 cell of Ti₅Si₃(10-11) on 3 of CuRhO₂(10-14), with [1-210] along [3-2-1-1], in 61.8 Å² and 168 atoms; the film is strained by +2.2% and −1.1% in the plane and −0.2% along its normal", "values": {"electron_barrier_eV": 0.76, "hole_barrier_eV": 1.51, "work_of_separation_J_per_m2": 5.69, "shortest_distance_across_A": 1.7, "interface_dipole_eV": -1.78}, "standard_errors": {"electron_barrier_eV": 0.06, "hole_barrier_eV": 0.06, "interface_dipole_eV": 0.06}, "definitions": {"electron_barrier_eV": "The substrate's conduction edge less the Fermi level.", "hole_barrier_eV": "The Fermi level less the substrate's valence edge.", "work_of_separation_J_per_m2": "The energy to part the interface into two relaxed slabs, with the film still strained.", "shortest_distance_across_A": "The shortest distance between an atom of the substrate and one of the film.", "interface_dipole_eV": "How far joining raises the film's levels against the substrate's, from where a common vacuum level puts them.", "standard_errors": "Rough allowances for tied endings, a field in a slab, charge in r²SCAN's bands or a semimetal's gap on the k-mesh. They aren't statistical, and leave out the method's own error."}, "search": ["the learned potential PET-MAD, with D3's dispersion, relaxed 48 placings of 3 pairs of endings, and has a work of separation of 6.12 J/m² for this one, against its own bare slabs", "CuRhO₂ ends, before relaxing and in one cell of its face, in O, CuRh at 1.3 Å, O at 2.3 Å, O at 2.6 Å", "Ti₅Si₃ ends, before relaxing and in one cell of its face, in Ti₂, TiSi at 0.6 Å, TiSi at 1.0 Å, TiSi at 1.4 Å"], "other_endings": ["with Ti₅Si₃ ending in Ti, TiSi at 0.6 Å, TiSi at 1.0 Å, TiSi at 1.4 Å (the cut goes through a plane of Ti₂, and leaves it partly filled, with Ti), the search's own cells rank 0.71 J/m² behind in the same DFT, and that pair was taken no further", "with Ti₅Si₃ ending in TiSi, TiSi at 0.4 Å, TiSi at 0.8 Å, Ti₂ at 1.4 Å, the search's own cells rank 0.87 J/m² behind in the same DFT, and that pair was taken no further"], "bonding": "shortest distance across 1.70 Å (Si–O, the film's atom first); contacts within 1.17 times their covalent radii and 0.7 Å of both atoms' shortest: Si–O 1.6 per nm² at 1.70 Å, Ti–O 22.7 per nm² at 1.94–2.51 Å, Si–Rh 3.2 per nm² at 2.30–2.43 Å, Si–Cu 4.9 per nm² at 2.37–2.51 Å, Ti–Rh 6.5 per nm² at 2.47–2.59 Å, Ti–Cu 1.6 per nm² at 2.51 Å", "structure": {"cell_A": [[3.072, 6.706, 0.0], [-6.144, 6.706, 0.0], [0.0, 0.0, 48.0]], "symbols": "O Cu Rh O O Cu Rh O O Cu Rh O O Cu Rh O O Cu Rh O O Cu Rh O O Cu Rh O O Cu Rh O O Cu Rh O O Cu Rh O O Cu Rh O O Cu Rh O O Cu Rh O O Cu Rh O O Cu Rh O O Cu Rh O O Cu Rh O O Cu Rh O O Cu Rh O O Cu Rh O O Cu Rh O O Cu Rh O O Cu Rh O O Cu Rh O O Cu Rh O O Cu Rh O O Cu Rh O O Cu Rh O O Cu Rh O O Cu Rh O Si Ti Ti Si Ti Si Ti Ti Si Ti Ti Si Ti Si Ti Ti Si Ti Ti Si Ti Si Ti Ti Si Ti Ti Si Ti Si Ti Ti Si Ti Ti Si Ti Si Ti Ti Si Ti Ti Si Ti Si Ti Ti", "substrate_atoms": 120, "positions_from_the_learned_potential_A": [[-3.08, 10.02, 7.15], [-1.54, 7.81, 8.83], [-1.54, 10.12, 8.24], [-4.61, 6.05, 9.26], [-3.08, 3.78, 9.57], [-3.08, 8.95, 10.58], [-3.07, 12.26, 10.44], [-3.07, 7.33, 11.47], [-4.61, 5.11, 11.77], [-1.54, 10.27, 12.73], [-1.54, 6.92, 12.73], [-1.54, 8.72, 13.7], [-3.07, 6.52, 14.02], [-3.07, 11.68, 14.99], [-3.07, 8.32, 14.99], [-3.07, 10.12, 15.96], [-1.54, 7.93, 16.28], [-4.61, 6.38, 17.25], [-1.54, 9.73, 17.25], [-1.54, 11.53, 18.21], [-0.0, 9.34, 18.54], [-3.07, 7.78, 19.5], [-3.07, 11.14, 19.5], [-3.07, 12.94, 20.47], [-1.54, 10.74, 20.8], [-1.54, 9.19, 21.76], [-4.61, 5.84, 21.76], [-1.54, 7.64, 22.73], [-3.07, 5.44, 23.05], [-3.1, 10.63, 24.07], [-3.08, 7.26, 24.01], [-3.09, 9.06, 25.02], [-1.54, 6.88, 25.25], [-4.71, 5.2, 26.27], [-1.53, 8.63, 26.28], [-1.59, 10.35, 27.34], [-0.09, 8.03, 27.58], [-3.12, 6.46, 27.78], [-3.74, 10.94, 28.89], [-0.93, 10.63, 30.03], [-0.0, 3.31, 7.15], [-4.61, 7.81, 8.83], [1.53, 3.41, 8.24], [1.54, 6.05, 9.26], [-3.08, 10.48, 9.57], [-0.0, 2.24, 10.58], [-0.0, 5.55, 10.44], [-0.0, 0.63, 11.47], [1.54, 5.11, 11.77], [1.54, 3.56, 12.73], [-4.61, 6.92, 12.73], [-4.61, 8.72, 13.7], [-3.07, 13.23, 14.02], [0.0, 4.97, 14.99], [0.0, 1.62, 14.99], [0.0, 3.42, 15.96], [-4.61, 7.93, 16.28], [1.54, 6.38, 17.25], [-4.61, 9.73, 17.25], [1.54, 4.83, 18.21], [-3.07, 9.34, 18.54], [0.0, 1.08, 19.5], [-0.0, 4.43, 19.5], [0.0, 6.23, 20.47], [1.54, 4.04, 20.8], [-4.61, 9.19, 21.76], [1.54, 5.84, 21.76], [-4.61, 7.64, 22.73], [-3.07, 12.15, 23.05], [0.01, 3.91, 24.07], [0.01, 0.54, 24.02], [0.02, 2.33, 25.05], [-4.61, 6.81, 25.33], [1.6, 5.25, 26.16], [-4.6, 8.69, 26.35], [1.41, 3.77, 27.14], [-2.92, 8.27, 27.71], [-2.95, 13.06, 28.02], [-0.44, 4.43, 28.76], [-4.68, 9.14, 29.76], [-0.0, 10.02, 7.15], [1.53, 7.81, 8.83], [-1.54, 3.41, 8.24], [-1.54, 6.05, 9.26], [-0.0, 3.78, 9.57], [-0.0, 8.95, 10.58], [-3.07, 5.55, 10.44], [-0.0, 7.33, 11.47], [-1.54, 5.11, 11.77], [-1.54, 3.56, 12.73], [1.54, 6.92, 12.73], [-1.54, 2.01, 13.7], [-0.0, 6.52, 14.02], [-3.07, 4.97, 14.99], [-0.0, 8.32, 14.99], [-3.07, 3.42, 15.96], [1.54, 7.93, 16.28], [-1.54, 6.38, 17.25], [-1.54, 3.02, 17.25], [-1.54, 4.83, 18.21], [-0.0, 2.63, 18.54], [-0.0, 7.78, 19.5], [-3.07, 4.43, 19.5], [-3.07, 6.23, 20.47], [-1.54, 4.04, 20.8], [-1.54, 2.48, 21.76], [-1.54, 5.84, 21.76], [1.54, 7.64, 22.73], [-0.0, 5.44, 23.05], [-3.05, 3.89, 24.03], [0.01, 7.25, 24.0], [0.0, 9.04, 24.99], [1.54, 6.84, 25.29], [-1.53, 5.25, 25.98], [-1.56, 1.92, 26.3], [-1.5, 3.76, 26.98], [-0.01, 1.5, 27.59], [0.73, 6.6, 29.02], [-2.86, 4.15, 28.32], [0.84, 8.55, 29.94], [-3.8, 8.12, 40.71], [-0.38, 0.99, 40.85], [-1.73, 3.52, 40.32], [0.12, 7.98, 40.55], [-1.9, 9.74, 40.36], [-3.39, 11.81, 40.09], [1.1, 3.29, 39.42], [-1.87, 6.63, 39.52], [-3.51, 4.72, 38.98], [-5.04, 6.88, 38.92], [1.07, 6.25, 38.59], [-0.84, 1.91, 38.49], [-0.45, 8.96, 38.23], [-3.08, 8.56, 38.25], [-2.69, 10.98, 37.58], [-1.23, 4.25, 37.56], [-0.88, 6.71, 37.0], [-3.52, 6.31, 36.93], [-5.02, 9.0, 36.56], [-3.09, 13.29, 36.58], [1.06, 8.28, 36.22], [-3.44, 3.8, 36.15], [1.06, 5.29, 35.6], [-2.02, 8.63, 35.58], [-0.57, 3.41, 35.0], [-2.01, 5.63, 34.93], [-2.09, 11.64, 34.6], [-4.0, 7.34, 34.57], [-0.5, 0.89, 34.28], [-0.08, 7.22, 34.16], [-4.36, 9.65, 33.55], [0.26, 9.67, 33.62], [2.07, 5.4, 32.98], [-0.55, 5.0, 32.93], [-2.03, 7.62, 32.53], [-3.21, 5.28, 32.69], [-5.14, 6.95, 32.27], [-0.44, 2.49, 32.33], [0.9, 7.41, 31.63], [-2.12, 10.66, 31.65], [-3.69, 8.74, 31.08], [0.91, 4.22, 30.84], [-2.16, 3.63, 30.82], [-1.1, 5.97, 30.51], [-3.73, 5.99, 30.17], [-3.34, 12.69, 30.33], [-1.33, 8.92, 28.85], [-0.32, 1.8, 29.45]], "relaxed_positions_A": [[-3.08, 10.02, 7.15], [-1.54, 7.81, 8.83], [-1.54, 10.12, 8.24], [-4.61, 6.05, 9.26], [-3.08, 3.78, 9.57], [-3.08, 8.95, 10.58], [-3.07, 12.26, 10.44], [-3.07, 7.33, 11.47], [-4.61, 5.11, 11.77], [-1.54, 10.27, 12.73], [-1.54, 6.92, 12.73], [-1.54, 8.72, 13.7], [-3.07, 6.52, 14.02], [-3.07, 11.68, 14.99], [-3.07, 8.32, 14.99], [-3.07, 10.12, 15.96], [-1.54, 7.93, 16.28], [-4.61, 6.38, 17.25], [-1.54, 9.73, 17.25], [-1.54, 11.53, 18.21], [0.0, 9.34, 18.54], [-3.07, 7.78, 19.5], [-3.07, 11.14, 19.5], [-3.07, 12.94, 20.47], [-1.54, 10.74, 20.8], [-1.54, 9.19, 21.76], [-4.61, 5.84, 21.76], [-1.54, 7.64, 22.73], [-3.07, 5.44, 23.05], [-3.09, 10.62, 24.07], [-3.09, 7.25, 24.01], [-3.09, 9.05, 25.02], [-1.54, 6.86, 25.23], [-4.73, 5.15, 26.24], [-1.53, 8.59, 26.28], [-1.58, 10.29, 27.32], [-0.08, 8.03, 27.61], [-3.14, 6.41, 27.73], [-3.72, 10.92, 28.92], [-0.94, 10.64, 29.98], [-0.0, 3.31, 7.15], [-4.61, 7.81, 8.83], [1.53, 3.41, 8.24], [1.54, 6.05, 9.26], [-3.08, 10.48, 9.57], [-0.0, 2.24, 10.58], [-0.0, 5.55, 10.44], [-0.0, 0.63, 11.47], [1.54, 5.11, 11.77], [1.54, 3.56, 12.73], [-4.61, 6.92, 12.73], [-4.61, 8.72, 13.7], [-3.07, 13.23, 14.02], [0.0, 4.97, 14.99], [0.0, 1.62, 14.99], [0.0, 3.42, 15.96], [-4.61, 7.93, 16.28], [1.54, 6.38, 17.25], [-4.61, 9.73, 17.25], [1.54, 4.83, 18.21], [-3.07, 9.34, 18.54], [0.0, 1.08, 19.5], [0.0, 4.43, 19.5], [0.0, 6.23, 20.47], [1.54, 4.04, 20.8], [-4.61, 9.19, 21.76], [1.54, 5.84, 21.76], [-4.61, 7.64, 22.73], [-3.07, 12.15, 23.05], [0.02, 3.9, 24.07], [0.01, 0.54, 24.03], [0.02, 2.32, 25.05], [-4.61, 6.79, 25.31], [1.62, 5.24, 26.16], [-4.59, 8.67, 26.35], [1.46, 3.75, 27.11], [-2.94, 8.23, 27.69], [-2.93, 13.05, 28.03], [-0.46, 4.44, 28.74], [-4.68, 9.2, 29.75], [-0.0, 10.02, 7.15], [1.53, 7.81, 8.83], [-1.54, 3.41, 8.24], [-1.54, 6.05, 9.26], [-0.0, 3.78, 9.57], [-0.0, 8.95, 10.58], [-3.07, 5.55, 10.44], [-0.0, 7.33, 11.47], [-1.54, 5.11, 11.77], [-1.54, 3.56, 12.73], [1.54, 6.92, 12.73], [-1.54, 2.01, 13.7], [0.0, 6.52, 14.02], [-3.07, 4.97, 14.99], [0.0, 8.32, 14.99], [-3.07, 3.42, 15.96], [1.54, 7.93, 16.28], [-1.54, 6.38, 17.25], [-1.54, 3.02, 17.25], [-1.54, 4.83, 18.21], [0.0, 2.63, 18.54], [0.0, 7.78, 19.5], [-3.07, 4.43, 19.5], [-3.07, 6.23, 20.47], [-1.54, 4.04, 20.8], [-1.54, 2.48, 21.76], [-1.54, 5.84, 21.76], [1.54, 7.64, 22.73], [0.0, 5.44, 23.05], [-3.06, 3.9, 24.03], [0.01, 7.24, 24.0], [0.01, 9.03, 24.99], [1.54, 6.83, 25.29], [-1.52, 5.24, 25.97], [-1.55, 1.91, 26.3], [-1.46, 3.76, 26.95], [-0.01, 1.5, 27.59], [0.76, 6.6, 28.98], [-2.83, 4.1, 28.28], [0.83, 8.61, 29.97], [-3.79, 8.13, 40.74], [-0.38, 1.0, 40.89], [-1.72, 3.53, 40.36], [0.13, 8.0, 40.58], [-1.9, 9.75, 40.39], [-3.39, 11.82, 40.12], [1.11, 3.3, 39.45], [-1.86, 6.64, 39.55], [-3.5, 4.73, 39.01], [-5.03, 6.89, 38.96], [1.08, 6.26, 38.62], [-0.83, 1.93, 38.53], [-0.44, 8.97, 38.26], [-3.08, 8.57, 38.28], [-2.69, 10.99, 37.62], [-1.22, 4.26, 37.59], [-0.88, 6.72, 37.03], [-3.51, 6.32, 36.96], [-5.01, 9.01, 36.6], [-3.08, 13.3, 36.62], [1.06, 8.3, 36.26], [-3.44, 3.81, 36.18], [1.07, 5.3, 35.63], [-2.02, 8.64, 35.61], [-0.55, 3.42, 34.99], [-2.02, 5.64, 34.96], [-2.08, 11.66, 34.61], [-3.99, 7.35, 34.58], [-0.5, 0.89, 34.3], [-0.09, 7.24, 34.18], [-4.35, 9.64, 33.51], [0.26, 9.7, 33.66], [2.08, 5.42, 32.95], [-0.56, 5.05, 32.94], [-2.02, 7.65, 32.54], [-3.24, 5.31, 32.7], [-5.17, 7.0, 32.25], [-0.45, 2.53, 32.35], [0.88, 7.45, 31.63], [-2.12, 10.68, 31.61], [-3.7, 8.73, 31.06], [0.88, 4.22, 30.85], [-2.18, 3.66, 30.85], [-1.09, 6.0, 30.5], [-3.74, 5.96, 30.13], [-3.36, 12.7, 30.33], [-1.4, 8.94, 28.84], [-0.35, 1.82, 29.48]], "largest_force_eV_per_A": 0.041}, "notes_on_the_results": {"warnings": ["The slab of CuRhO₂ carries a field, by which its levels are put 0.40 eV lower at the interface than in its middle. The values are less sure for that.", "Alone, the slab of CuRhO₂ has states deep in its gap, as a face that isn't fully reconstructed does. Its bare levels, the dipole and the work may therefore be far from a real surface's, and so may the line-up where the crystals hardly bond.", "The joined cell has rearranged, moving an atom of O in CuRhO₂ by 1.3 Å, and another search could end elsewhere.", "The crystals have begun to react or mix, and the values include that. These atoms have lost at least half of their shortest bonds to their own crystal, and are bonded to the other: 2 Rh of CuRhO₂ (from O to Si), 2 O of CuRhO₂ (from Rh to Ti), 1 O of CuRhO₂ (from Rh to Si) and 1 Ti of Ti₅Si₃ (from Si to O).", "Alone, the slab of CuRhO₂ has rearranged, moving an atom of O by 2.4 Å. Its bare levels are that slab's, and the work is measured against it.", "The method joins the film to the table's slab again only where under 0.5 J/m² of work is left, so this joined cell is the search's own, and may not be the lowest. A lower one would have a higher work, and could have another line-up and dipole.", "The comparison with measurements had each search's own bare slabs and joined cell, so it doesn't test a work that is found this way."]}, "run_times": ["structure search with the learned potential PET-MAD and D3 (168 atoms): 408 s on 16 vCPUs (Intel Xeon).", "r²SCAN+rVV10 potentials and edges of a bulk crystal in our DFT code (4 atoms): 7 s on 16 vCPUs (AMD EPYC).", "HSE06 band edges of a bulk crystal in our DFT code (4 atoms): 7 s on 16 vCPUs (AMD EPYC).", "r²SCAN+rVV10 relaxation of a slab in our DFT code, 7 runs (48 to 168 atoms): 77 to 1,643 s each on 16 vCPUs (Intel Xeon).", "r²SCAN+rVV10 single point of a slab in our DFT code, 3 runs (168 atoms): 308 to 450 s each on 60 vCPUs (AMD EPYC, Intel Xeon).", "r²SCAN+rVV10 single point of a slab in our DFT code, 4 runs (48 to 120 atoms): 59 to 370 s each on 16 vCPUs (Intel Xeon).", "r²SCAN+rVV10 single point of the table's slab in our DFT code (120 atoms): 404 s on 16 vCPUs (Intel Xeon).", "HSE06 band edges of CuRhO₂, at listed points and over the zone, in our DFT code (4 atoms): 11 s on 16 vCPUs (AMD EPYC)."]}